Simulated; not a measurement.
{"formula": "La2Sc3In4", "space_group": "P2_1/c", "property": "magnetic ground state among collinear orders", "method": {"name": "r²SCAN", "program": "dft", "known_error": "On metals with no moment on V to Ni or in an f shell in our tests, it told rightly whether a magnet has a net moment or is an antiferromagnet in 4 of 7, gave moments to 7 of 18 that have no magnetic order, and made weak magnets' moments several times too large. Its competing phases and elements may have used any of our builds. Put on one zero, their energies agreed within 0.13 meV per atom in nine of ten, but about one magnetic run in fifty ended in another state."}, "values": {"magnetic_order": "none", "kind_of_order_is_decided_in_this_method": true, "net_moment_μB_per_formula_unit": 0.0}, "structure": {"cell": {"a": 8.173, "b": 8.086, "c": 7.932, "beta": 108.8}, "sites": [["La", "4e", 0.3084, 0.1731, 0.4331], ["Sc", "2a", 0, 0, 0], ["Sc", "4e", 0.2487, 0.6686, 0.2523], ["In", "4e", 0.0007, 0.1274, 0.632], ["In", "4e", 0.4165, 0.5426, 0.6365]], "relaxed_in": "r²SCAN", "starting_structure": "a guess, made by putting other elements into another crystal's structure, and relaxing or resizing it with learned potentials"}, "ground_state": {"method": "r²SCAN", "program": "dft", "energy_above_hull_meV_per_atom": 7}, "notes_on_the_results": {"notes": ["No lower state came from starting with parallel or opposed spins."]}}